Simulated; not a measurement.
{"property": "how strain changes a point defect's energies", "host": "α-quartz", "formula": "SiO2", "defect": "Ag on a site of Si", "symbol": "Ag_Si", "method": "Plane-wave PAW DFT, in a supercell of 144 sites with one k-point away from Γ, Gaussian smearing of 0.01 eV and no symmetry, at 0 K and without vibrations, dispersion or spin–orbit coupling. Each charge starts from its own lowest site, structure and spin, which a search of many sites, rebonded shapes and random moves had found in r²SCAN and HSE06, without strain. HSE06 relaxed the atoms to 0.005 eV/Å without strain, and to 0.01 at each strain of the series. DD-r²SCAN, r²SCAN and HSEsol each moved the atoms again, without strain. Each method has its own lattice and elastic constants, and its cutoff's middle is 510 eV in HSE06, 570 eV in DD-r²SCAN, 570 eV in r²SCAN and 570 eV in HSEsol. DD-r²SCAN is a dielectric-dependent global hybrid on r²SCAN, whose 41.7% of exact exchange is the inverse of r²SCAN's optical permittivity. G₀W₀ gives only the slope of the host's gap, on r²SCAN's orbitals and lattice and among 4×4×2 k-points, and warned that its gap or screening isn't converged. Each relaxed cell was searched for lower electronic states, with an open shell's net spin held. A strained one starts from the unstrained structure and magnetic order, so another form may come lower under strain. Dipoles come from the stress less the perfect supercell's, averaged over the defect's own symmetry. Charged formation energies have Kumagai and Oba's correction, with r²SCAN's static permittivity and its slope in the strain. Their dipoles take the band edge's own slope, in place of the program's estimated offset.", "known_error": "Against measurements, and as a share of their mean size, HSE06 missed the volumes of 12 dopants in Si, Ge, GaAs and diamond by 20% on average, the pressure shifts of 16 levels in Si, Ge, GaAs and InP by 19%, and the traceless dipoles of 6 defects in Si and diamond by 26%, with every clear sign right. Most of those levels' shifts are largely the band's own. No other host was checked, and so no oxide or nitride.", "definitions": "Strain and stress are positive in tension. The conventional cell's a lies along x and its b in the plane of x and y, and tensors are listed as xx, yy, zz, yz, xz and xy. The elastic dipole is minus the formation energy's slope in the strain, with the atoms' chemical potentials fixed. The relaxation volume is that energy's slope in the pressure, where 1 Å³ is 6.24 meV/GPa. It's the crystal's change of volume at a fixed number of sites. An atom's listed neighbours are only its nearest, and may leave out bonds that are over about a tenth longer. A charged defect's values depend on where its electrons go, and have the Fermi level tied to the valence band's top unless they name the conduction band. Where a strain splits either edge, dipoles and slopes take its mean, while the series takes the highest valence state and the lowest conduction one. Under biaxial strain the crystal is a film on the named plane with a free face, and under uniaxial stress a bar along the named direction with free sides, both by linear elasticity. Slopes are for the printed orientation under each equivalent plane or direction. The series takes at each sign the one that lowers the energy most, as if the defect could turn. Each charge is oriented and turned by itself, so the difference of two charges' printed slopes needn't be a level's. The values hold only for the printed form and its copies under the host's symmetry. Any form on an unlike site or along an unlike bond wasn't strained, though it can lie close in energy and have slopes of the other sign.", "notes": ["In this host relaxation volumes, and the slopes that follow from them, can depend on the supercell's size. In r²SCAN a larger supercell changed 5 of 14 tested states' relaxation volumes in this host by 12 to 26%.", "A charged state's volume from the pressure series' energies is rough in this host. A level that involves a strongly relaxed state can depend on the cell. ", "By the search it can also take the charge -3 and +1, at which it wasn't strained.", "All the methods share a supercell and k-point that needn't have the host's symmetry. Where an unpaired electron has nearly equal orbitals to choose from, that can pick one or turn the dipole.", "r²SCAN has no value for the charge 0, since its spin was shared out differently.", "HSEsol has no value for the charge 0, since its spin was shared out differently.", "In HSE06 a first series tipped the charge 0 into a form that is 0.01 eV lower even without strain, and all its values are for that form.", "At a biaxial strain of -2% in HSE06, the charge 0 may have changed its form, as an atom moved 0.27 Å and its spin moved.", "At a biaxial strain of -1% in HSE06, the charge 0 may have changed its form, as an atom moved 0.27 Å and its spin moved.", "At some strains the program doubted the state or energy of the charge 0 (changed_orbitals).", "In HSE06 even the far atoms around the charge -1 moved by a mean 0.10 Å, so its dipole probably depends on the supercell."], "host_crystal": {"space_group": "P3_221", "a_b_c_Å": {"HSE06": [4.982, 4.982, 5.467], "DD-r²SCAN": [4.904, 4.904, 5.392], "r²SCAN": [4.919, 4.919, 5.416], "HSEsol": [4.932, 4.932, 5.418]}, "volume_per_atom_Å3": {"HSE06": 13.06, "DD-r²SCAN": 12.48, "r²SCAN": 12.61, "HSEsol": 12.68}, "bulk_modulus_GPa": {"HSE06": 32, "DD-r²SCAN": 36, "r²SCAN": 38, "HSEsol": 31}, "elastic_constants_in_HSE06_GPa": {"C11": 87, "C12": -3, "C13": 7, "C14": 20, "C24": -20, "C33": 94, "C44": 55, "C56": 20, "C66": 45}, "band_gap_eV": {"HSE06": 7.7, "DD-r²SCAN": 10.63, "r²SCAN": 6.61, "HSEsol": 7.73}, "gap_under_pressure_meV_per_GPa": {"HSE06": 105.0, "DD-r²SCAN": 129.0, "r²SCAN": 93.1, "HSEsol": 104.0, "G₀W₀": 77.2}, "dipole_to_add_per_unit_charge_for_the_conduction_band_in_HSE06_eV": [3.5, 3.5, 3.0, 0.0, 0.0, 0.0]}, "states": [{"charge": 0, "net_spin_μB": 1, "structure_in_HSE06": {"point_group_within_0.04_Å": "1", "in_words": "One Ag has 3 O at 1.89 to 1.96 Å, and lies 0.68 Å from a site of Si, which in the perfect crystal has 4 neighbours at a mean 1.61 Å. One O lies between the sites, with 1 Si at 1.61 Å and 1 Ag at 1.89 Å. A site of O, which in the perfect crystal has 2 neighbours at a mean 1.61 Å, is empty, with 1 Ag at 1.32 Å and 1 Si at 1.87 Å from its middle. The host's other largest moves are O by 0.64 Å, O by 0.52 Å, O by 0.40 Å and Si by 0.34 Å. The largest moments, in μB, are 0.80 on O and 0.10 on O.", "nearest_atoms_Å": ["Ag -0.93 -0.31 0.42", "O 0.77 0.35 -0.09", "Si 1.42 0.54 -1.56", "O -2.46 -1.38 0.78", "O -1.33 1.22 1.57", "O -2.43 0.76 -1.12", "O 2.97 0.72 -1.13", "O -4.00 -3.20 1.59"]}, "Bader_charges_and_volumes_in_HSE06": "Ag +1.34 e and 17.1 Å³; O -1.31 e and 15.8 Å³; the perfect host's O -1.68 e and 18.2 Å³; the perfect host's Si +3.35 e and 2.7 Å³", "elastic_dipole_eV": {"HSE06": [7.1, 1.1, -0.2, 0.0, 2.2, 2.5], "DD-r²SCAN": [6.2, 2.2, -0.4, -1.9, 1.2, 1.8]}, "relaxation_volume_Å3": {"HSE06": 14.3, "DD-r²SCAN": 13.0}, "slopes_of_the_formation_energy": {"meV_per_%_of_biaxial_strain": {"(0 0 1)": {"HSE06": -82, "DD-r²SCAN": -85}}, "meV_per_%_of_strain_under_uniaxial_stress": {"[1 0 0]": {"HSE06": -70, "DD-r²SCAN": -67}, "[1 1 0]": {"HSE06": -39, "DD-r²SCAN": -34}, "[0 1 0]": {"HSE06": -9, "DD-r²SCAN": -7}}}}, {"charge": -1, "net_spin_μB": 0, "structure_in_HSE06": {"point_group_within_0.1_Å": "2", "in_words": "One Ag has 4 O at 1.93 to 1.94 Å, and lies on a site of Si, which in the perfect crystal has 4 neighbours at a mean 1.61 Å. One O lies between the sites, with 1 Si at 1.58 Å and 1 Ag at 1.93 Å. One O lies between the sites, with 1 Si at 1.60 Å and 1 Ag at 1.94 Å. A site of O, which in the perfect crystal has 2 neighbours at a mean 1.61 Å, is empty, with 1 Ag at 1.65 Å and 1 Si at 1.86 Å from its middle. A site of O, which in the perfect crystal has 2 neighbours at a mean 1.61 Å, is empty, with 1 Ag at 1.58 Å and 1 Si at 1.72 Å from its middle. A second has the same distances. In all, the count of empty sites is 4, and that of guests and atoms off their own sites 5. The host's other largest moves are O by 0.60 Å, O by 0.57 Å, O by 0.40 Å and O by 0.39 Å.", "nearest_atoms_Å": ["O 1.76 0.61 -0.64", "Ag 0.05 0.04 0.06", "O -1.28 -1.18 0.75", "O 0.53 0.77 1.79", "O -0.82 -0.01 -1.67", "Si -1.62 -2.08 2.00", "Si 1.24 2.16 2.10", "Si -2.39 0.06 -1.97", "O 2.35 1.75 3.22", "O -2.59 -1.11 -3.10", "O 2.43 1.61 -2.95", "O -2.51 -1.23 3.06"]}, "Bader_charges_and_volumes_in_HSE06": "Ag +1.39 e and 18.0 Å³; O -1.39 e and 17.4 Å³; O -1.36 e and 16.6 Å³", "elastic_dipole_eV": {"HSE06": [6.7, 1.8, 9.5, 3.9, 6.8, 4.2], "DD-r²SCAN": [7.8, 4.4, 11.5, 3.8, 6.5, 3.0], "r²SCAN": [6.7, 4.3, 9.4, 2.9, 5.0, 2.1], "HSEsol": [6.6, 3.3, 9.8, 3.6, 6.2, 2.8]}, "relaxation_volume_Å3": {"HSE06": 28.8, "DD-r²SCAN": 34.0, "r²SCAN": 27.5, "HSEsol": 32.9}, "relaxation_volume_with_the_Fermi_level_at_the_conduction_band_Å3": {"HSE06": 12.0, "DD-r²SCAN": 13.3, "r²SCAN": 12.5, "HSEsol": 16.2}, "slopes_of_the_formation_energy": {"meV_per_%_of_biaxial_strain": {"(0 0 1)": {"HSE06": -71, "DD-r²SCAN": -104, "r²SCAN": -87, "HSEsol": -87}}, "meV_per_%_of_strain_under_uniaxial_stress": {"[1 0 0], [1 1 0]": {"HSE06": -45, "DD-r²SCAN": -49, "r²SCAN": -40, "HSEsol": -42}, "[0 1 0]": {"HSE06": -12, "DD-r²SCAN": -36, "r²SCAN": -29, "HSEsol": -32}}}}, {"charge": -2, "net_spin_μB": 1, "structure_in_HSE06": {"point_group_within_0.04_Å": "2", "in_words": "One Ag has 2 O at 2.00 Å and 2 O at 2.18 Å, and lies 0.57 Å from a site of Si, which in the perfect crystal has 4 neighbours at a mean 1.61 Å. One O lies between the sites, with 1 Si at 1.56 Å and 1 Ag at 2.00 Å. A second has the same distances. A site of O, which in the perfect crystal has 2 neighbours at a mean 1.61 Å, is empty, with 1 Ag at 1.36 Å and 1 Si at 1.87 Å from its middle. A second has the same distances. The host's other largest moves are O by 0.58 Å, O by 0.58 Å, O by 0.52 Å and O by 0.52 Å. The largest moments, in μB, are 0.59 on Ag, 0.10 on O and 0.10 on O.", "nearest_atoms_Å": ["Ag -0.15 0.27 0.00", "O -1.62 -1.02 0.42", "O 1.70 0.89 -0.42", "Si -2.13 -1.48 1.82", "Si 2.35 1.10 -1.82", "O -1.32 1.18 -1.60", "O -0.36 1.73 1.60", "O -3.09 -2.77 1.46", "O 3.95 1.29 -1.46"]}, "Bader_charges_and_volumes_in_HSE06": "Ag +1.13 e and 18.4 Å³; O -1.47 e and 17.0 Å³; O -1.47 e and 17.0 Å³", "elastic_dipole_eV": {"HSE06": [7.6, 3.8, 1.7, 1.5, 2.7, 3.3], "DD-r²SCAN": [8.0, 4.7, 1.9, 1.1, 1.9, 2.9], "r²SCAN": [7.4, 4.9, 1.2, 0.8, 1.5, 2.2], "HSEsol": [6.8, 3.9, 1.3, 1.3, 2.3, 2.6]}, "relaxation_volume_Å3": {"HSE06": 22.9, "DD-r²SCAN": 22.7, "r²SCAN": 20.2, "HSEsol": 21.8}, "relaxation_volume_with_the_Fermi_level_at_the_conduction_band_Å3": {"HSE06": -10.8, "DD-r²SCAN": -18.6, "r²SCAN": -9.6, "HSEsol": -11.5}, "slopes_of_the_formation_energy": {"meV_per_%_of_biaxial_strain": {"(0 0 1)": {"HSE06": -112, "DD-r²SCAN": -124, "r²SCAN": -120, "HSEsol": -106}}, "meV_per_%_of_strain_under_uniaxial_stress": {"[1 0 0], [1 1 0]": {"HSE06": -68, "DD-r²SCAN": -68, "r²SCAN": -62, "HSEsol": -58}, "[0 1 0]": {"HSE06": -25, "DD-r²SCAN": -24, "r²SCAN": -27, "HSEsol": -25}}}}], "levels": [{"transition": "(0/-1)", "above_the_valence_band_eV": {"HSE06": 2.09, "DD-r²SCAN": 4.03}, "growth_of_its_distance_from_the_valence_band_meV_per_GPa": {"HSE06": 91, "DD-r²SCAN": 131}, "growth_of_its_distance_from_the_conduction_band_meV_per_GPa": {"HSE06": 14, "DD-r²SCAN": -2}}, {"transition": "(-1/-2)", "above_the_valence_band_eV": {"HSE06": 4.58, "DD-r²SCAN": 5.88, "r²SCAN": 3.81, "HSEsol": 4.7}, "growth_of_its_distance_from_the_valence_band_meV_per_GPa": {"HSE06": -37, "DD-r²SCAN": -71, "r²SCAN": -45, "HSEsol": -69}, "growth_of_its_distance_from_the_conduction_band_meV_per_GPa": {"HSE06": 142, "DD-r²SCAN": 200, "r²SCAN": 138, "HSEsol": 173}}], "agreement_of_the_methods": "Each of the defect's volumes and slopes has 2 to 4 methods. Of the 19 that aren't close to zero, they differ on the sign of 1 (the shift of (0/-1) from the conduction band), and their range is a median 17% of the largest size. They agree on the order of the charges' volumes.", "series_in_HSE06": {"hydrostatic_pressure": {"volume_change_%": [-1.5, 0.0, 1.5], "pressure_GPa": [0.52, 0.0, -0.45], "band_gap_eV": [7.754, 7.702, 7.649], "charge_0": {"change_in_formation_energy_meV": [42, 0, -41], "mean_distance_from_Ag_to_its_3_nearest_O_Å": [1.917, 1.917, 1.918]}, "charge_-1": {"change_in_formation_energy_meV": [91, 0, -80], "mean_distance_from_Ag_to_its_4_nearest_O_Å": [1.937, 1.937, 1.936]}, "charge_-2": {"change_in_formation_energy_meV": [68, 0, -69], "mean_distance_from_Ag_to_its_4_nearest_O_Å": [2.089, 2.089, 2.089]}, "(0/-1)_above_the_valence_band_eV": [2.143, 2.094, 2.055], "(-1/-2)_above_the_valence_band_eV": [4.557, 4.579, 4.591]}, "biaxial_strain_on_(0 0 1)": {"strain_%": [-2.0, -1.0, 0.0, 1.0, 2.0], "stress_GPa": [-1.82, -0.88, 0.0, 0.78, 1.53], "volume_change_per_unit_strain": 1.85, "band_gap_eV": [7.834, 7.768, 7.702, 7.633, 7.55], "rise_of_the_valence_top_beyond_its_mean_slope_meV": [-1, -1, 0, 4, 21], "charge_0": {"change_in_formation_energy_meV": [113, 63, 0, -86, -179], "mean_distance_from_Ag_to_its_3_nearest_O_Å": [1.938, 1.945, 1.917, 1.919, 1.922]}, "charge_-1": {"change_in_formation_energy_meV": [170, 79, 0, -60, -97], "mean_distance_from_Ag_to_its_4_nearest_O_Å": [1.936, 1.936, 1.937, 1.938, 1.939]}, "charge_-2": {"change_in_formation_energy_meV": [219, 110, 0, -111, -234], "mean_distance_from_Ag_to_its_4_nearest_O_Å": [2.084, 2.086, 2.089, 2.092, 2.094]}, "(0/-1)_above_the_valence_band_eV": [2.15, 2.109, 2.094, 2.119, 2.175], "(-1/-2)_above_the_valence_band_eV": [4.629, 4.61, 4.579, 4.529, 4.443]}, "uniaxial_stress_along_[1 0 0]_unless_another_is_named": {"strain_%": [-1.0, 0.0, 1.0], "stress_GPa": [-0.8, 0.0, 0.8], "volume_change_per_unit_strain": 0.89, "band_gap_eV": [7.733, 7.702, 7.657], "rise_of_the_valence_top_beyond_its_mean_slope_meV": [0, 0, 13], "charge_0": {"direction": ["[0 1 0]", null, "[1 0 0]"], "change_in_formation_energy_meV": [10, 0, -79], "mean_distance_from_Ag_to_its_3_nearest_O_Å": [1.917, 1.917, 1.917]}, "charge_-1": {"direction": ["[0 1 0]", null, "[1 0 0]"], "change_in_formation_energy_meV": [23, 0, -63], "mean_distance_from_Ag_to_its_4_nearest_O_Å": [1.936, 1.937, 1.937]}, "charge_-2": {"direction": ["[0 1 0]", null, "[1 0 0]"], "change_in_formation_energy_meV": [29, 0, -95], "mean_distance_from_Ag_to_its_4_nearest_O_Å": [2.088, 2.089, 2.091]}, "(0/-1)_above_the_valence_band_eV": [2.107, 2.094, 2.11], "(-1/-2)_above_the_valence_band_eV": [4.585, 4.579, 4.547]}}, "run_times": ["HSE06 relaxation and search for lower states of the perfect supercell, in the DFT code (144 atoms): 24 s on one H200.", "HSE06 relaxation and search for lower states, in the DFT code, 4 runs (144 atoms): 1,698 to 3,360 s each on 8 vCPUs (AMD EPYC 9755, Intel Xeon).", "HSE06 relaxations and searches for lower states under strain of the perfect supercell, in the DFT code (144 atoms): 37 s on one H100.", "HSE06 relaxations and searches for lower states under strain of the perfect supercell, in the DFT code, 3 runs (144 atoms): 38 to 68 s each on one H200.", "HSE06 relaxations and searches for lower states under strain, in the DFT code, 3 runs (144 atoms): 8,231 to 21,900 s each on 8 vCPUs (Intel Xeon).", "HSE06 relaxations and searches for lower states under strain, in the DFT code (144 atoms): 225 s on one H100.", "DD-r²SCAN relaxation and search for lower states of the perfect supercell, in the DFT code (144 atoms): 47 s on one H200.", "DD-r²SCAN relaxation and search for lower states, in the DFT code, 3 runs (144 atoms): 43 to 100 s each on one H100.", "r²SCAN relaxation and search for lower states of the perfect supercell, in the DFT code (144 atoms): 97 s on 8 vCPUs (AMD EPYC).", "r²SCAN relaxation and search for lower states, in the DFT code, 3 runs (144 atoms): 308 to 365 s each on 8 vCPUs (AMD EPYC, Intel Xeon).", "HSEsol relaxation and search for lower states of the perfect supercell, in the DFT code (144 atoms): 46 s on one H200.", "HSEsol relaxation and search for lower states, in the DFT code, 3 runs (144 atoms): 40 to 58 s each on one H100."]}